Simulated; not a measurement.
{"formula": "CsTcF6", "space_group": "R-3m", "property": "a calculation that gave no result", "of": {"calculation": "magnetocrystalline anisotropy", "settings": {"functional": "r2SCAN", "self-consistent": false}}, "method": {"name": "magnetocrystalline anisotropy, for the crystal as relaxed in r²SCAN", "program": "dft"}, "notes": ["The remaining notes are on the crystal's structure and ground state.", "r²SCAN can choose the wrong magnetic order, or give one to a crystal that really has none."], "caution": "The crystal's structure or ground state is in some doubt; see the notes after the results.", "structure": {"cell": {"a": 8.014, "c": 7.992}, "sites": [["Cs", "3a", 0, 0, 0], ["Tc", "3b", 0, 0, 0.5], ["F", "18h", 0.11, 0.89, 0.6366]], "relaxed_in": "r²SCAN", "starting_structure": "a guess, made by putting other elements into another crystal's structure, and relaxing or resizing it with learned potentials"}, "ground_state": {"method": "r²SCAN", "program": "dft", "energy_above_hull_meV_per_atom": 0, "magnetic_order": "ferromagnetic", "kind_of_order_is_decided_in_this_method": false}, "notes_on_the_results": {"notes": ["The anisotropy is not settled, since second variation couldn't be solved, and self-consistent runs alone aren't made for an order of so low a symmetry. The finest k-mesh has 125 points, with a smearing of 0.05 eV.", "The remaining notes are on the crystal's structure and ground state.", "The magnetic order is undecided, since the lowest states are too close to rank with confidence.", "A distortion to a lower symmetry shifts atoms by up to 0.03 Å, which is averaged out in the structure that is given.", "Without a U, the gap in r²SCAN of a compound with moments on an open d shell can be several times too narrow."]}, "run_times": {"this_calculation": ["r²SCAN single point with force-theorem magnetic anisotropy, stopped by an error (8 atoms, 5×5×5 k-mesh, spin-polarised): 24 s on 16 vCPUs (Intel Xeon).", "r²SCAN single point (8 atoms, 5×5×5 k-mesh, spin-polarised): 59 s on 4 vCPUs (Intel Xeon).", "pymatgen, Ewald sums of magnetic dipoles: 1 s on 4 vCPUs (AMD EPYC).", "Together these used 10 vCPU-minutes."]}}